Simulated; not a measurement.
{"what": "One Cl atom of 25 eV hits bare Cu(111), along the normal, as an ion from a plasma would", "aimed_at": "a point 0.1 Å from the highest Cu atom", "series": "Other records change one of the energy, the projectile, the angle, the aim and the surface.", "method": "Born–Oppenheimer dynamics on r²SCAN forces from plane-wave PAW DFT in VASP, at a cutoff of 400 eV, with the PAW files Cu and Cl_h, the Γ point, Gaussian smearing of 0.2 eV and no dipole correction. Our script moved the atoms by velocity Verlet, with a varying time step. The slab was relaxed in r²SCAN, to forces of 0.03 eV/Å, and starts at rest, with no thermal or zero-point motion. The Cl arrives as a neutral atom with 25 eV far from the surface, and stands for an ion that has been neutralised on its way in. It starts 1.0 Å beyond a bond's length, without spin, which the metal would soon quench, and at the speed that gives the total energy of the spin-polarised atom far away. The atoms at the slab's back are on weak springs, with friction and a mass of at least 16 daltons, so that they take up the shock as a deep solid would. Atoms over 5.2 Å to the side of the first contact have a weaker friction, which takes up what would have spread sideways, unless the projectile has touched them or they're off their sites. Spin-polarised states are tried as atoms come loose, but only for H and for those with two or more unpaired electrons when free, and not always for fast ones, which can be taken out from 1 Å beyond a bond's length. If a trial's state is lower, and the atom or group that gains the moment is loose, that gets the difference back as motion, having been pulled back by too high a state. Otherwise the difference is lost. Whatever comes clear of the slab is taken out of the cell, and its energy is corrected for the rest of its way by calculating it and the slab apart. The run ends 60 fs after the last atom had 1 eV or was on its way out, or at a limit of time or steps. It goes on for up to 510 fs after the hardest collision while a halogen, or a projectile heavier than He, is driven in and most of the energy is potential, since it may then rebound. This one first stopped at 200 fs, and was continued in case a displaced atom had been slow only at its turning point. If a bond has changed, an atom other than H is over 2 Å from its place, or the slab has gained or lost an atom, it's then relaxed with its back held, which is a sudden quench. In the energy's account and the table of steps, what can't get away counts as it was when taken out.", "surface": "The slab was cut from the bulk crystal, with 5 atomic layers. The lowest 2 are held at the bulk's places. For this impact it was repeated sideways, to 2.58 times the area. The cell is Cu₁₅₅, over 170 Å², and 8.2 Å thick. Here only 31 atoms count as its back, and the rest are free.", "known_errors": "This is one trajectory, and no yield or mean. The first collision changes smoothly with the aim and the energy, but what leaves and what damage stays can change wholly with a shift of a few tenths of an Å, as a real surface's vibrations would bring. The surface is undamaged, where one under a plasma is soon disordered. The electrons stay in their ground state, so an ion's neutralisation energy and any heating of the electrons are left out. The usual cells' sizes and frictions were tested with the learned potential NEP89 and a ZBL repulsion, on 780 impacts of Ar at 25 to 75 eV on 13 surfaces, against cells of about 800 to 1,500 atoms, which for the amorphous ones were wider but no deeper. The projectile's fate was the same in 97%, and the energy that it kept differed by a mean 0.4% of the impact's. Where either cell lost an atom off its top, both lost as many in about 70%. The counts of broken bonds differed by 28% of their mean. This sort of impact hasn't been checked against measurements.", "doubts": ["Some of these results are doubtful; see the notes after them."], "depths": "Depths count down from the host's top, which is the highest atom of its own elements in the slab at rest, outside any loose molecule, and are negative above that. Bonds are judged by distance.", "first_atoms_near_the_line_of_flight_in_r²SCAN": [{"atom": "Cu", "depth_Å": 0.0, "off_the_line_by_Å": 0.1, "bonded_to": "9 Cu", "its_shortest_bond_Å": 2.51, "Bader_charge_e": -0.03}, {"atom": "Cu", "depth_Å": 2.08, "off_the_line_by_Å": 1.36, "bonded_to": "12 Cu", "its_shortest_bond_Å": 2.52, "Bader_charge_e": 0.03}, {"atom": "Cu", "depth_Å": 2.08, "off_the_line_by_Å": 1.47, "bonded_to": "12 Cu", "its_shortest_bond_Å": 2.52, "Bader_charge_e": 0.03}, {"atom": "Cu", "depth_Å": 2.08, "off_the_line_by_Å": 1.53, "bonded_to": "12 Cu", "its_shortest_bond_Å": 2.51, "Bader_charge_e": 0.03}], "outcome_in_r²SCAN": "The Cl is reflected, but lacks 0.55 eV along the normal to get away, and so would fall back and probably bond, which wasn't followed. Nothing else leaves within 529 fs. No bond is left broken or new.", "the_trajectory_in_r²SCAN": {"fs": 529, "steps": 159, "the_projectile's_greatest_depth_Å": -1.19, "its_closest_approaches_Å": {"Cu": 1.31}, "what_came_clear": [{"what": "Cl", "through": "the top", "clear_after_fs": 141, "lacks_along_the_normal_to_get_away_eV": 0.55, "kinetic_energy_sideways_eV": 0.82, "cost_of_the_rest_of_its_way_when_taken_out_eV": 0.85}], "greatest_kinetic_energy_of_one_of_the_slab's_atoms_eV": {"Cu": {"in_the_trajectory": 22.48, "from_a_head-on_collision_of_two_free_atoms": 22.99}}, "where_the_energy_is_at_the_end_eV": {"the_motion_of_all_that_left": 1.12, "the_motion_of_all_that_stayed": 3.46, "potential_energy": 5.42, "taken_up_by_friction": 15.36, "lost_by_the_total's_error": -0.38}, "some_steps": {"columns": ["fs", "the projectile's depth, Å", "its kinetic energy, eV", "its nearest atom, Å", "the slab's kinetic energy, eV", "the potential energy, eV"], "rows": [[0.7, -3.26, 26.7, "Cu 3.26", 0.0, -1.7], [5.9, -2.63, 27.63, "Cu 2.63", 0.0, -2.66], [11.0, -2.0, 27.86, "Cu 2.00", 0.0, -2.93], [16.5, -1.38, 14.89, "Cu 1.40", 0.91, 9.1], [18.7, -1.23, 3.72, "Cu 1.31", 5.61, 15.81], [32.6, -1.59, 3.49, "Cu 2.73", 16.38, 5.04], [46.8, -2.15, 3.12, "Cu 2.97", 16.79, 4.91], [64.2, -2.75, 2.41, "Cu 3.24", 11.4, 11.07], [82.7, -3.26, 1.85, "Cu 3.50", 12.59, 10.4], [103.6, -3.72, 1.46, "Cu 3.78", 9.04, 13.92], [126.9, -4.11, 1.21, "Cu 4.07", 7.25, 13.97], [169.7, null, null, null, 6.15, 11.53], [504.9, null, null, null, 3.65, 5.44]]}}, "the_hardest_collision": {"about": "The step with the greatest force on the projectile, before anything had left. Its potential energy counts from the slab at rest and the projectile far away, and is a single point in each method on r²SCAN's structures. ", "fs": 18.7, "depth_Å": -1.23, "nearest_atom": "Cu", "distance_Å": 1.31, "r²SCAN_force_eV_per_Å": 88.4, "the_projectile's_kinetic_energy_eV": 3.72, "potential_energy_eV": {"r²SCAN": 15.81, "r²SCAN+rVV10": 15.61, "PBEsol": 15.18, "RPBE": 16.79}, "the_methods'_spread": "1.61 eV, which is 6% of the impact's energy", "potential_energy_in_tests_eV": {"r²SCAN with more k-points": 15.85}}, "starting_structure": {"about": "36 atoms at and beneath the first contact, relaxed in r²SCAN. All places are in Cartesian Å, with x and y from the aim, and z from the host's top. The line of flight crosses x = y = 0 at z = 0.00.", "cell": [[13.081, 5.035, 0.0], [-10.901, 8.811, 0.0], [0.0, 0.0, 22.2]], "atoms": ["Cu -0.09 -0.03 0.00", "Cu 2.09 1.22 0.00", "Cu 2.09 -1.29 0.00", "Cu -0.09 2.49 0.00", "Cu -0.09 -2.56 0.00", "Cu -2.28 1.22 0.00", "Cu -2.27 -1.29 0.00", "Cu 4.27 -0.04 0.00", "Cu 2.09 3.74 0.00", "Cu 2.09 -3.81 0.00", "Cu -2.27 3.74 0.00", "Cu -2.28 -3.81 0.00", "Cu -4.45 -0.04 0.00", "Cu 4.27 2.48 0.00", "Cu 4.28 -2.56 0.00", "Cu -0.09 5.00 0.00", "Cu -0.09 -5.07 0.00", "Cu -4.45 2.49 0.00", "Cu 1.36 -0.03 -2.08", "Cu -0.82 1.22 -2.08", "Cu -0.82 -1.29 -2.08", "Cu 1.36 2.49 -2.08", "Cu 1.37 -2.55 -2.08", "Cu -3.00 -0.03 -2.08", "Cu 3.55 1.23 -2.08", "Cu 3.54 -1.29 -2.08", "Cu -0.82 3.75 -2.08", "Cu -0.81 -3.81 -2.08", "Cu -3.00 2.49 -2.08", "Cu -3.00 -2.55 -2.08", "Cu 0.64 1.23 -4.15", "Cu 0.64 -1.29 -4.16", "Cu -1.54 -0.03 -4.16", "Cu 2.82 -0.04 -4.15", "Cu -1.55 2.49 -4.16", "Cu -1.55 -2.55 -4.15"]}, "notes_on_the_results": {"doubts": ["The Cl that was too slow to get away was taken out all the same, so the slab afterwards lacks it."]}, "run_times": ["r²SCAN relaxation in VASP (155 atoms): 2,697 s on 32 vCPUs (Intel Xeon).", "single points of a free atom or molecule in VASP, in several spin states (r²SCAN) (1 atoms): 28 s on 16 vCPUs (AMD EPYC).", "a leg of a r²SCAN trajectory in VASP, 3 runs (156 atoms): 5,931 to 12,335 s each on 32 vCPUs (AMD EPYC, Intel Xeon).", "r²SCAN relaxation in VASP, after an impact, 2 runs (155 atoms): 6,646 to 8,997 s each on 32 vCPUs (AMD EPYC, Intel Xeon).", "single points in VASP (r²SCAN, r²SCAN+rVV10, PBEsol, RPBE), 2 runs (155 to 156 atoms): 1,386 to 1,758 s each on 32 vCPUs (AMD EPYC).", "single points of a free atom or molecule in VASP, in several spin states (r²SCAN, r²SCAN+rVV10, PBEsol, RPBE) (1 atoms): 68 s on 16 vCPUs (AMD EPYC).", "r²SCAN single point in VASP, with Bader's charges by critic2 (155 atoms): 992 s on 32 vCPUs (Intel Xeon).", "single point in VASP (r²SCAN), 2 runs (155 to 156 atoms): 1,544 to 2,319 s each on 32 vCPUs (AMD EPYC)."]}